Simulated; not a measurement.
{"formula": "Fr2KInAs2", "space_group": "Ibam", "property": "Bader charges", "method": {"name": "r²SCAN+rVV10, with Bader's analysis of the density", "program": "our DFT code", "known_error": "In our tests on over 100 crystals, our DFT code's and VASP's mean charges of an element differed by 0.01 e in the median, and by about 0.3 e at most, in perchlorates, where our DFT code's match a calculation with all the electrons."}, "notes": ["A Bader charge is not an oxidation state: in a salt it's usually smaller, and in an alloy it also counts how the atoms share the space.", "Our own script averages the atoms' charges, and gives any maximum of the density on a bond between two like atoms of a non-metal or metalloid to those atoms.", "The values leave out spin–orbit coupling.", "The remaining notes are on the crystal's structure and ground state.", "Nearly all the compounds of Fr from which the hull is built are copies of like elements' compounds, so a missing competing phase is likelier than usual."], "caution": "The crystal's structure or ground state is in some doubt; see the notes after the results.", "structure": {"cell": {"a": 7.558, "b": 16.446, "c": 7.103}, "sites": [["Fr", "8j", 0.2559, 0.3236, 0], ["K", "4a", 0, 0, 0.25], ["In", "4b", 0.5, 0, 0.25], ["As", "8j", 0.1926, 0.5907, 0]], "relaxed_in": "r²SCAN+rVV10", "starting_structure": "a guess, made by putting other elements into another crystal's structure, with its cell estimated from like compounds, by learned potentials and a fit to DFT's volumes"}, "values": {"mean_charges_e": {"Fr": 0.69, "K": 0.72, "In": 0.64, "As": -1.37}, "mean_basin_volumes_Å3": {"Fr": 46.4, "K": 21.1, "In": 22.5, "As": 42.1}}, "ground_state": {"method": "r²SCAN+rVV10", "program": "our DFT code", "energy_above_hull_meV_per_atom": 0, "magnetic_order": "none"}, "notes_on_the_results": {"notes": ["The remaining notes are on the crystal's structure and ground state.", "At its size, the gap in r²SCAN+rVV10 is typically 20 to 40% too narrow, by our tests, and can be under half the real one."]}, "run_times": {"this_property": ["Our DFT code, r²SCAN+rVV10 single point with Bader charges (12 atoms, 96 k-points): 93 s on 4 vCPUs (Intel Xeon)."]}}